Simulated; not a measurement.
{"reaction": "BBr3 + CH3CH2OH → BBr2OCH2CH3 + HBr", "what": "Protolysis in the gas: the CH3CH2O of CH3CH2OH takes the place of Br on B, and that leaves with its H.", "about": "One reaction of two uncharged molecules in the gas. The first is a precursor for atomic layer or chemical vapour deposition, a fragment of one or the product of its earlier exchanges, and the other a co-reactant, etchant, by-product or radical that it may meet. Such reactions run where doses overlap, and are only analogues of those on a surface. The reaction was listed by rule, so the same pair may react faster in another way, and its molecules may never have been made. Each is taken as a monomer, though some, such as BH3 and many of Al's, dimerise. Formulas show which atoms are joined, and no multiple bonds.", "method": {"program": "PySCF 2.15.1, in Gaussian basis sets with density fitting. Elements beyond Kr have scalar-relativistic core potentials, and lighter ones no relativity.", "search": "The learned potential OrbMol-v2 searched each molecule's shapes, conformers and spins. It sought the path from random guesses with the bonds half made, and by drawing the free molecules together, and followed each saddle down on both sides. Isomers of one complex are taken to interconvert freely.", "structures": "The lowest few forms of each molecule and the lowest path's saddles were relaxed in ωB97X-D3(BJ), in def2-TZVP with def2-SVP on C and H. So were that path's intermediates, and the reactants' complex and the deepest one where the potential binds them by over 34 kJ/mol, in one whole spin. That functional also gave the harmonic vibrations (by finite differences), the dipoles, the Mayer bond orders and the Hirshfeld charges, whose free atoms are spherical, spin-restricted Hartree–Fock ones.", "energies": "Single points on those structures in def2-TZVPD, with no counterpoise correction. ωB97M-V is the main method, and each molecule has the spin that is lowest in it. Open shells are unrestricted, and so is a singlet saddle, pair's complex or molecule with a partly filled d shell, where ωB97X-D3(BJ) finds that lower. Those states were tested for stability only in that functional, from which the others start. The d⁰ molecules of Cr, Ru and Os were tested too, unless a doubt says otherwise, but are taken as open shells only where all four functionals prefer that by 8 kJ/mol or more, since exact exchange favours it. Other singlet molecules are restricted and untested. r²SCAN has no exact exchange, and usually puts barriers too low. Spin–orbit coupling is left out, but for the levels of free O, OH and halogen atoms, which are from separate first-order PBE0 runs in our DFT code.", "CCSD(T)": "On restricted Hartree–Fock orbitals with a frozen core, in def2-TZVPP, plus MP2's change on going to def2-QZVPP. It isn't extrapolated to a complete basis. Transition metals' outer s and p shells, and the d shells of Ga to Br and In to I, are correlated in these valence bases with no counterpoise correction, which overbinds their saddles and complexes (by up to 26 kJ/mol, or 39%, in a few tests in MP2).", "thermal_terms": "Ideal gases at 1 bar, of rigid rotors with unscaled harmonic vibrations, each in one conformer. The entropy of modes under about 100 cm⁻¹ is damped by Grimme's formula. All the methods share these terms.", "rates": "Transition-state theory from the free reactants over each saddle, with Eckart's tunnelling. That is in series with their meeting, as hard spheres 5 Å across, and with the products' parting, by detailed balance with such a meeting (or for a single product, with its falling apart at kT/h). They're forward rates, in the limit of high pressure, with any complex in a steady state. An error of 10 kJ/mol changes one eightfold at 300 °C. The shared entropies' error can be tenfold too, and isn't in the spread."}, "known_errors": ["Against measurements on small molecules, ωB97M-V missed three of our five marks. Its reaction enthalpies are off by 7 kJ/mol on average (8%) in 27 cases with no transition metal, which passed, and by 20 (24%) in 14 with one, which missed. Its 16 rates of abstraction are off threefold on average, which passed. Its 12 other rates are off twentyfold, and their changes between like cases by 106%, which missed. The worst are its only two of transition metals: Ti(NMe2)4 with NH3 is ten million times too slow, for no known reason, and Fe(CO)4 with H2, which changes spin, 20,000 times too fast. Its 20 activation energies are off by 7 kJ/mol (42%), which missed. In that order CCSD(T), which lacks that Ti case, is off by 6%, 16%, elevenfold, eightfold and 21%. Four more cases have no calculated rate. Nearly all the rates are of silanes and germanes, and none is of Mo, W, Ru, Rh or Ir, nor of an exchange between centres, a silylation, an addition to an oxo or a transfer of O.", "In 47 random cases with a rate, most of them small, a separate search from other random starts gave one over ten times higher in 1 (2%), by 300,000 times, and over ten times lower in 2.", "DFT refines only the potential's lowest saddle for a stage, unless that fails. "], "molecules": {"BBr3": {"spin": "singlet", "reacting_bonds": ["B–Br 1.89 Å, order 1.38"], "charges_e": ["B +0.09"], "dipole_D": 0.0, "symmetry_number": 6}, "CH3CH2OH": {"spin": "singlet", "reacting_bonds": ["H–O 0.96 Å, order 0.98"], "dipole_D": 1.66, "symmetry_number": 1}, "BBr2OCH2CH3": {"spin": "singlet", "reacting_bonds": ["B–O 1.33 Å, order 1.54"], "charges_e": ["B +0.17"], "dipole_D": 2.85, "symmetry_number": 1}, "HBr": {"spin": "singlet", "reacting_bonds": ["H–Br 1.42 Å, order 0.99"], "dipole_D": 0.95, "symmetry_number": 1}}, "reaction_enthalpy_at_298_K_kJ_mol": {"ωB97M-V": -85.7, "PW6B95-D3(BJ)": -81.8, "PBE0-D3(BJ)": -77.1, "r²SCAN-D4": -81.3, "CCSD(T)": -82.0, "range": "8.6 kJ/mol, 11% of their mean size", "signs": "agree"}, "of_which_zero_point_kJ_mol": -7.0, "reaction_entropy_at_298_K_J_mol_K": -12.2, "ωB97M-V_reaction_free_energy_at_1_bar_kJ_mol": {"100 °C": -80.8, "200 °C": -79.0, "300 °C": -77.2, "400 °C": -75.5}, "paths": [{"whole_spin": "singlet", "tries": 264, "path": "The lowest found. A lower one may exist.", "stages": [{"saddle_between": "the reactants' complex and the products' complex, by descents in DFT", "imaginary_mode_cm-1": "943i", "enthalpy_over_the_free_reactants_at_298_K_kJ_mol": {"ωB97M-V": 1.2, "PW6B95-D3(BJ)": 6.2, "PBE0-D3(BJ)": -3.2, "r²SCAN-D4": -9.0, "CCSD(T)": 5.6, "range": "15.2 kJ/mol, of values near zero", "signs": "differ"}, "of_which_zero_point_kJ_mol": -6.2, "entropy_at_298_K_J_mol_K": -163.3, "parting": ["B–Br 2.58 Å, order 0.48", "H–O 1.17 Å, order 0.45"], "forming": ["B–O 1.46 Å, order 1.00", "H–Br 1.73 Å, order 0.51"], "charge_on_the_first_reactants_atoms_e": -0.23, "structure_Å": "Br 0.00 0.00 0.00; B 0.91 -1.67 -0.14; Br -0.03 -3.21 -0.77; Br 2.84 -1.19 -1.77; C 3.68 -2.98 2.11; H 4.03 -3.97 2.45; H 3.42 -2.38 3.00; H 4.51 -2.49 1.58; C 2.48 -3.16 1.20; H 2.72 -3.74 0.30; H 1.63 -3.63 1.71; O 2.03 -1.83 0.78; H 2.75 -1.44 -0.06"}], "lowest_complexes_found": [{"what": "the reactants' complex", "enthalpy_over_the_free_reactants_at_298_K_kJ_mol": {"ωB97M-V": -66.3, "PW6B95-D3(BJ)": -56.0, "PBE0-D3(BJ)": -62.2, "r²SCAN-D4": -57.7, "range": "10.3 kJ/mol, 17% of their mean size", "signs": "agree"}, "entropy_at_298_K_J_mol_K": -161.1, "parting": ["B–Br 1.98 Å, order 1.18", "H–O 0.97 Å, order 0.89"], "forming": ["B–O 1.58 Å, order 0.75", "H–Br 2.67 Å, order 0.03"], "charge_on_the_first_reactants_atoms_e": -0.38}]}], "rates": {"°C": [100, 200, 300, 400], "log10_rate_constant_cm3_per_molecule_and_s": {"ωB97M-V": [-15.1, -15.1, -15.0, -14.9], "PW6B95-D3(BJ)": [-15.7, -15.5, -15.4, -15.2], "PBE0-D3(BJ)": [-14.6, -14.6, -14.6, -14.6], "r²SCAN-D4": [-13.8, -14.0, -14.1, -14.1], "CCSD(T)": [-15.7, -15.5, -15.3, -15.2], "range": [1.9, 1.5, 1.3, 1.1]}, "ωB97M-V_log10_chance_per_collision": [-5.7, -5.7, -5.6, -5.6], "ωB97M-V_limited_at_300_°C_by": "a saddle", "ωB97M-V_tunnelling_factor_at_the_highest_saddle": [1.2, 1.1, 1.1, 1.0]}, "run_times": ["search over shapes, conformers and spins, with the learned potential OrbMol-v2, 4 runs (2 to 11 atoms): 14 to 45 s each on 4 vCPUs (AMD EPYC, Intel Xeon).", "ωB97X-D3(BJ) relaxations and vibrations, and single points in four functionals, in PySCF, 2 runs (4 to 11 atoms): 130 to 921 s each on 8 vCPUs (AMD EPYC).", "ωB97X-D3(BJ) relaxations and vibrations, and single points in four functionals, in PySCF, 2 runs (2 to 9 atoms): 10 to 112 s each on 4 vCPUs (AMD EPYC, Intel Xeon).", "search for a reaction's path, with the learned potential OrbMol-v2, 2 runs (13 atoms): 232 to 498 s each on 16 vCPUs (AMD EPYC).", "ωB97X-D3(BJ) saddle search and vibrations, and single points in four functionals, in PySCF (13 atoms): 2,483 s on 8 vCPUs (AMD EPYC).", "ωB97X-D3(BJ) relaxation of a complex, its vibrations, and single points in four functionals, in PySCF (13 atoms): 1,069 s on 8 vCPUs (AMD EPYC).", "CCSD(T) in a triple-zeta basis, and MP2 in that and a quadruple-zeta one, in PySCF (13 atoms): 1,869 s on 32 vCPUs (AMD EPYC).", "CCSD(T) in a triple-zeta basis, and MP2 in that and a quadruple-zeta one, in PySCF (4 atoms): 186 s on 8 vCPUs (AMD EPYC).", "CCSD(T) in a triple-zeta basis, and MP2 in that and a quadruple-zeta one, in PySCF, 2 runs (2 to 9 atoms): 6 to 73 s each on 4 vCPUs (AMD EPYC, Intel Xeon).", "CCSD(T) in a triple-zeta basis, and MP2 in that and a quadruple-zeta one, in PySCF (11 atoms): 940 s on 16 vCPUs (AMD EPYC)."]}